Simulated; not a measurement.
{"material": "amorphous La₆₂Al₂₂Si₁₆ oxide", "family": "silicate, aluminate and oxynitride glasses", "design": {"Al": 22, "Mg": 0, "Sr": 0, "La": 62, "Y": 0, "Sc": 0, "Ta": 0, "Ti": 0, "nitrogen": 0}, "nominal_atomic_percent": {"La": 24.03, "Al": 8.53, "Si": 6.2, "O": 61.24}, "method": "One small cell of this glass, which a learned potential quenched from the melt. r²SCAN in the DFT code relaxed the atoms without spin, in a cell whose volume the potential had set, and HSE06 was run on the result. A gap lies between a cell's highest filled and lowest empty levels at Γ, so tail and defect states count. The formation energy is from the elements' crystals and O₂ and N₂ molecules, with no correction. The quench is many orders of magnitude faster than any real melt's, and the glass has no hydrogen or pores, so a deposited film may be denser or lighter. This composition may crystallise or unmix when it is really melted.", "check_against_measurements": "None of these values has been checked against measurements.", "atoms_in_the_cell": {"Al": 7, "La": 19, "O": 49, "Si": 5}, "shows_crystalline_order": false, "formation_energy_ev_per_atom": -3.458, "r2scan_gap_ev": 4.356, "hse06_gap_ev": 5.443, "relaxation": {"converged": true, "steps": 14, "energy_change_ev": -0.211, "largest_force_left_ev_per_angstrom": 0.023}, "structure_from_the_learned_potential": {"cubic_cell_side_angstrom": 10.692, "positions_angstrom": {"Al": [[6.297, 0.691, 10.09], [9.123, 2.994, 7.027], [7.873, 8.905, 9.635], [1.656, 10.167, 2.402], [1.161, 2.327, 8.841], [0.901, 2.388, 1.342], [2.844, 3.476, 3.675]], "La": [[4.148, 1.78, 6.94], [9.697, 4.372, 3.247], [1.782, 4.893, 6.549], [9.124, 0.289, 1.776], [3.176, 0.251, 10.567], [3.895, 4.069, 10.217], [8.581, 3.608, 10.341], [5.91, 2.334, 2.095], [5.167, 9.622, 3.166], [6.535, 6.207, 1.28], [0.614, 8.181, 4.714], [5.273, 6.335, 4.954], [2.8, 6.504, 2.255], [7.881, 9.857, 6.526], [9.258, 6.326, 7.382], [0.782, 9.247, 8.273], [4.574, 7.426, 9.081], [10.197, 7.389, 1.154], [0.628, 1.148, 5.437]], "O": [[0.88, 0.586, 1.254], [7.597, 6.211, 3.644], [0.62, 10.341, 3.771], [2.738, 2.471, 5.148], [7.412, 3.272, 3.779], [8.733, 8.57, 2.878], [3.077, 5.128, 4.401], [1.521, 8.491, 1.916], [2.454, 3.142, 7.92], [9.549, 1.782, 3.896], [1.755, 2.671, 10.516], [6.849, 5.991, 6.709], [0.313, 6.309, 3.272], [7.162, 0.667, 3.729], [6.754, 7.677, 10.177], [9.105, 9.346, 0.119], [5.085, 7.268, 2.793], [9.878, 2.712, 1.287], [3.321, 8.37, 4.404], [5.531, 5.052, 8.789], [5.403, 3.72, 6.535], [9.035, 7.707, 5.387], [0.713, 6.946, 6.68], [2.158, 9.624, 6.357], [4.27, 7.807, 6.709], [4.262, 6.151, 0.403], [2.996, 9.0, 9.528], [1.729, 0.673, 8.633], [3.287, 0.038, 2.377], [7.855, 3.942, 7.877], [6.725, 8.474, 4.726], [6.924, 10.242, 8.908], [10.125, 10.168, 6.44], [4.909, 1.629, 9.403], [1.386, 5.607, 0.487], [8.142, 1.797, 6.071], [8.698, 8.393, 8.159], [4.65, 10.326, 5.72], [8.883, 5.44, 1.088], [2.564, 5.828, 8.783], [10.13, 3.989, 5.948], [0.113, 4.82, 8.828], [7.612, 1.52, 0.251], [3.976, 3.462, 2.316], [10.166, 2.263, 8.236], [1.292, 3.22, 2.854], [0.282, 7.27, 9.536], [6.345, 3.976, 0.658], [5.529, 0.037, 0.875]], "Si": [[3.606, 9.062, 5.877], [8.043, 7.709, 4.087], [1.131, 5.866, 9.592], [8.011, 1.903, 4.422], [6.366, 4.626, 7.475]]}}, "structure_relaxed_by_dft": {"cubic_cell_side_angstrom": 10.692, "positions_angstrom": {"Al": [[6.264, 0.652, 10.079], [9.046, 2.958, 7.023], [7.89, 8.914, 9.627], [1.758, 10.254, 2.525], [0.939, 2.174, 8.913], [0.912, 2.46, 1.33], [2.853, 3.557, 3.59]], "La": [[4.164, 1.747, 6.81], [9.672, 4.399, 3.19], [1.75, 4.761, 6.531], [9.177, 0.324, 1.736], [3.131, 0.216, 10.592], [3.912, 4.049, 10.329], [8.53, 3.581, 10.297], [5.892, 2.3, 2.097], [5.232, 9.654, 3.119], [6.546, 6.22, 1.304], [0.569, 8.182, 4.661], [5.218, 6.459, 4.994], [2.78, 6.557, 2.222], [7.957, 9.833, 6.521], [9.277, 6.307, 7.409], [0.881, 9.155, 8.24], [4.63, 7.391, 9.061], [10.214, 7.398, 1.111], [0.682, 1.235, 5.513]], "O": [[0.928, 0.676, 1.42], [7.58, 6.216, 3.64], [0.821, 10.38, 3.946], [2.85, 2.497, 5.001], [7.421, 3.226, 3.76], [8.832, 8.547, 2.941], [3.083, 5.197, 4.34], [1.511, 8.588, 1.989], [2.071, 2.649, 7.622], [9.593, 1.78, 3.885], [1.735, 2.723, 10.469], [6.764, 6.067, 6.791], [0.278, 6.332, 3.208], [7.229, 0.642, 3.65], [6.799, 7.655, 10.167], [9.083, 9.35, 0.147], [5.022, 7.307, 2.797], [9.871, 2.713, 1.227], [3.311, 8.539, 4.481], [5.524, 4.977, 8.84], [5.344, 3.8, 6.494], [9.035, 7.637, 5.417], [0.742, 6.86, 6.607], [2.457, 10.07, 6.547], [4.346, 8.015, 6.75], [4.278, 6.161, 0.403], [3.045, 8.954, 9.527], [1.252, 0.462, 9.134], [3.386, 0.115, 2.388], [7.801, 3.959, 7.822], [6.764, 8.489, 4.714], [6.933, 10.234, 8.886], [10.211, 10.111, 6.386], [4.87, 1.595, 9.4], [1.408, 5.597, 0.468], [8.114, 1.75, 6.031], [8.759, 8.412, 8.171], [4.859, 10.437, 5.627], [8.877, 5.447, 1.069], [2.542, 5.634, 8.745], [10.134, 3.907, 5.983], [0.076, 4.723, 8.839], [7.559, 1.514, 0.268], [3.93, 3.503, 2.187], [9.929, 2.221, 8.338], [1.274, 3.343, 2.817], [0.287, 7.175, 9.468], [6.338, 3.972, 0.699], [5.54, 10.634, 0.844]], "Si": [[3.716, 9.269, 5.893], [8.066, 7.69, 4.102], [1.113, 5.758, 9.572], [8.051, 1.864, 4.377], [6.312, 4.656, 7.474]]}}, "run_times": ["a learned potential's quench at 7 K/ps in LAMMPS, 4 melts to a run, 4 runs (400 atoms): 2,825 to 2,865 s each on 4 vCPUs (AMD EPYC).", "a learned potential's quench of 6 small cells in LAMMPS (80 atoms): 199 s on 4 vCPUs (AMD EPYC).", "r²SCAN relaxation, 6 runs (80 atoms): 41 to 93 s each on 16 vCPUs (Intel Xeon).", "r²SCAN single point, 6 runs (80 atoms): 11 to 22 s each on 16 vCPUs (AMD EPYC, Intel Xeon).", "HSE06 single point, 6 runs (80 atoms): 14 to 39 s each on 16 vCPUs (AMD EPYC, Intel Xeon)."]}